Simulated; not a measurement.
{"formula": "Cs2NaGdI6", "space_group": "Fm-3m", "property": "band gap", "method": {"name": "HSE06, without phonons or spin–orbit coupling, but for the values that name the coupling", "program": "dft", "known_error": "In our tests on 150 semiconductors to which it gave 1 to 4 eV, HSE06 missed the measured gap by 0.3 eV on average, and was up to about 1 eV too narrow in ionic ones."}, "notes": ["That is with the moments along c, and is only an estimate, since a magnet's band edges may be other states in the two methods.", "The remaining notes are on the crystal's structure and ground state.", "r²SCAN+rVV10 can choose the wrong magnetic order, or give one to a crystal that really has none."], "caution": "The crystal's structure or ground state is in some doubt; see the notes after the results.", "structure": {"cell": {"a": 12.152}, "sites": [["Cs", "8c", 0.25, 0.25, 0.25], ["Na", "4a", 0, 0, 0], ["Gd", "4b", 0.5, 0.5, 0.5], ["I", "24e", 0.2517, 0, 0]], "relaxed_in": "r²SCAN+rVV10", "starting_structure": "a guess, made by putting other elements into another crystal's structure, and relaxing or resizing it with learned potentials"}, "values": {"band_gap_eV": 3.95, "gap_type": "direct", "valence_top_at": "Γ", "conduction_bottom_at": "Γ", "least_direct_gap_eV": 3.95, "band_gap_with_spin_orbit_eV": 3.6}, "ground_state": {"method": "r²SCAN+rVV10", "program": "dft", "energy_above_hull_meV_per_atom": 11, "band_gap_eV": 2.65, "band_gap_with_spin_orbit_eV": 2.3, "magnetic_order": "ferromagnetic", "kind_of_order_is_decided_in_this_method": false}, "notes_on_the_results": {"notes": ["Both edges belong to the majority spin.", "The gap with spin–orbit coupling is HSE06's, less the 0.35 eV that the coupling takes from the gap in r²SCAN+rVV10 on this structure.", "The remaining notes are on the crystal's structure and ground state.", "The magnetic order is undecided, since the lowest states are too close to rank with confidence. The spins lie 8.6 Å or more apart and hardly couple, so they would be paramagnetic at all but the lowest temperatures."]}, "run_times": {"this_property": ["HSE06 single point with band energies (10 atoms, 16 k-points, bands at 2 k-points, spin-polarised): 18 s on 16 vCPUs (AMD EPYC)."]}}